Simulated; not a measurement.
{"reaction": "Ir(Me-amd)(CO)2 + N2O → IrO(Me-amd)(CO)2 + N2", "what": "Oxidation in the gas: N2O gives its O to the metal.", "abbreviations": {"Me-amd": "N,N'-dimethylacetamidinate, C4H9N2"}, "about": "One reaction of two uncharged molecules in the gas. The first is a precursor for atomic layer or chemical vapour deposition, a fragment of one or the product of its earlier exchanges, and the other a co-reactant, etchant, by-product or radical that it may meet. Such reactions run where doses overlap, and are only analogues of those on a surface. The reaction was listed by rule, so the same pair may react faster in another way, and its molecules may never have been made. Each is taken as a monomer, though some, such as BH3 and many of Al's, dimerise. Formulas show which atoms are joined, and no multiple bonds.", "method": {"program": "PySCF 2.15.1, in Gaussian basis sets with density fitting. Elements beyond Kr have scalar-relativistic core potentials, and lighter ones no relativity.", "search": "The learned potential OrbMol-v2 searched each molecule's shapes, conformers and spins. It sought the path from random guesses with the bonds half made, and by drawing the free molecules together, and followed each saddle down on both sides. Isomers of one complex are taken to interconvert freely.", "structures": "The lowest few forms of each molecule and the lowest path's saddles were relaxed in ωB97X-D3(BJ), in def2-TZVP with def2-SVP on C and H. So were that path's intermediates, and the reactants' complex and the deepest one where the potential binds them by over 34 kJ/mol, in one whole spin. That functional also gave the harmonic vibrations (by finite differences), the dipoles, the Mayer bond orders and the Hirshfeld charges, whose free atoms are spherical, spin-restricted Hartree–Fock ones.", "energies": "Single points on those structures in def2-TZVPD, with no counterpoise correction. ωB97M-V is the main method, and each molecule has the spin that is lowest in it. Open shells are unrestricted, and so is a singlet saddle, pair's complex or molecule with a partly filled d shell, where ωB97X-D3(BJ) finds that lower. Those states were tested for stability only in that functional, from which the others start. The d⁰ molecules of Cr, Ru and Os were tested too, unless a doubt says otherwise, but are taken as open shells only where all four functionals prefer that by 8 kJ/mol or more, since exact exchange favours it. Other singlet molecules are restricted and untested. r²SCAN has no exact exchange, and usually puts barriers too low. Spin–orbit coupling is left out, but for the levels of free O, OH and halogen atoms, which are from separate first-order PBE0 runs in our DFT code.", "thermal_terms": "Ideal gases at 1 bar, of rigid rotors with unscaled harmonic vibrations, each in one conformer. The entropy of modes under about 100 cm⁻¹ is damped by Grimme's formula. All the methods share these terms.", "rates": "Transition-state theory from the free reactants over each saddle, with Eckart's tunnelling. That is in series with their meeting, as hard spheres 5 Å across, and with the products' parting, by detailed balance with such a meeting (or for a single product, with its falling apart at kT/h). They're forward rates, in the limit of high pressure, with any complex in a steady state. An error of 10 kJ/mol changes one eightfold at 300 °C. The shared entropies' error can be tenfold too, and isn't in the spread."}, "known_errors": ["Against measurements on small molecules, ωB97M-V missed three of our five marks. Its reaction enthalpies are off by 7 kJ/mol on average (8%) in 27 cases with no transition metal, which passed, and by 20 (24%) in 14 with one, which missed. Its 16 rates of abstraction are off threefold on average, which passed. Its 12 other rates are off twentyfold, and their changes between like cases by 106%, which missed. The worst are its only two of transition metals: Ti(NMe2)4 with NH3 is ten million times too slow, for no known reason, and Fe(CO)4 with H2, which changes spin, 20,000 times too fast. Its 20 activation energies are off by 7 kJ/mol (42%), which missed. In that order CCSD(T), which lacks that Ti case, is off by 6%, 16%, elevenfold, eightfold and 21%. Four more cases have no calculated rate. Nearly all the rates are of silanes and germanes, and none is of Mo, W, Ru, Rh or Ir, nor of an exchange between centres, a silylation, an addition to an oxo or a transfer of O.", "In 47 random cases with a rate, most of them small, a separate search from other random starts gave one over ten times higher in 1 (2%), by 300,000 times, and over ten times lower in 2.", "DFT refines only the potential's lowest saddle for a stage, unless that fails. "], "molecules": {"Ir(Me-amd)(CO)2": {"spin": "singlet", "charges_e": ["Ir +0.06"], "dipole_D": 4.9, "symmetry_number": 1}, "N2O": {"spin": "singlet", "reacting_bonds": ["N–O 1.18 Å, order 1.74"], "charges_e": ["N +0.22"], "dipole_D": 0.16, "symmetry_number": 1}, "IrO(Me-amd)(CO)2": {"spin": "singlet", "reacting_bonds": ["Ir–O 1.79 Å, order 1.59"], "charges_e": ["Ir +0.28"], "dipole_D": 5.74, "symmetry_number": 1}, "N2": {"spin": "singlet", "dipole_D": 0.0, "symmetry_number": 2}}, "reaction_enthalpy_at_298_K_kJ_mol": {"ωB97M-V": -22.8, "PW6B95-D3(BJ)": -2.1, "PBE0-D3(BJ)": 14.0, "r²SCAN-D4": -7.0, "range": "36.8 kJ/mol, 321% of their mean size", "signs": "differ"}, "of_which_zero_point_kJ_mol": -8.0, "reaction_entropy_at_298_K_J_mol_K": -1.0, "ωB97M-V_reaction_free_energy_at_1_bar_kJ_mol": {"100 °C": -22.6, "200 °C": -22.9, "300 °C": -23.5, "400 °C": -24.1}, "paths": [{"whole_spin": "singlet", "tries": 720, "path": "The lowest found. A lower one may exist.", "stages": [{"imaginary_mode_cm-1": "636i", "enthalpy_over_the_free_reactants_at_298_K_kJ_mol": {"ωB97M-V": 157.2, "PW6B95-D3(BJ)": 166.8, "PBE0-D3(BJ)": 167.9, "r²SCAN-D4": 132.8, "range": "35.1 kJ/mol, 22% of their mean size", "signs": "agree"}, "of_which_zero_point_kJ_mol": -7.1, "entropy_at_298_K_J_mol_K": -151.6, "parting": ["N–O 1.57 Å, order 0.67"], "forming": ["Ir–O 2.11 Å, order 0.60"], "charge_on_the_first_reactants_atoms_e": 0.35, "spin_on_them": -0.57, "structure_Å": "Ir 0.00 0.00 0.00; C -1.06 -2.24 2.14; H -1.18 -2.30 3.23; H -0.57 -3.17 1.79; H -2.06 -2.20 1.69; N -0.32 -1.06 1.75; C 0.83 -0.68 2.29; C 1.41 -1.21 3.56; H 2.50 -1.07 3.59; H 1.21 -2.28 3.66; H 0.96 -0.69 4.42; N 1.35 0.29 1.54; C 2.69 0.81 1.67; H 2.78 1.73 1.07; H 2.93 1.08 2.71; H 3.45 0.09 1.31; C -1.53 -0.43 -1.01; O -2.47 -0.73 -1.59; C 0.57 1.26 -1.28; O 0.96 2.03 -2.02; N 2.30 -2.63 0.97; N 2.06 -2.56 -0.12; O 1.13 -1.55 -0.88"}]}], "rates": {"°C": [100, 200, 300, 400], "log10_rate_constant_cm3_per_molecule_and_s": {"ωB97M-V": [-36.2, -31.5, -28.3, -26.0], "PW6B95-D3(BJ)": [-37.6, -32.5, -29.2, -26.8], "PBE0-D3(BJ)": [-37.8, -32.6, -29.3, -26.9], "r²SCAN-D4": [-32.8, -28.8, -26.1, -24.1], "range": [5.0, 3.8, 3.2, 2.8]}, "ωB97M-V_log10_chance_per_collision": [-26.8, -22.1, -18.9, -16.7], "ωB97M-V_limited_at_300_°C_by": "a saddle", "ωB97M-V_tunnelling_factor_at_the_highest_saddle": [1.3, 1.2, 1.1, 1.1]}, "doubts": ["N2O's saddles are easily missed. In 49 such reactions of carbonyls, half as many tries again raised three rates (6%) by two to six powers of ten, so a far faster path may exist.", "Some of these results are doubtful; see the notes after them."], "notes_on_the_results": {"doubts": ["The singlet saddle mixes spins (⟨S²⟩ is 0.55 in ωB97M-V, for 0), so one determinant describes it poorly, and nothing was projected out."]}, "run_times": ["search over shapes, conformers and spins, with the learned potential OrbMol-v2, 4 runs (2 to 21 atoms): 12 to 159 s each on 4 vCPUs (AMD EPYC, Intel Xeon).", "ωB97X-D3(BJ) relaxations and vibrations, and single points in four functionals, in PySCF, 2 runs (20 to 21 atoms): 1,633 to 6,269 s each on 16 vCPUs (AMD EPYC).", "ωB97X-D3(BJ) relaxations and vibrations, and single points in four functionals, in PySCF, 2 runs (2 to 3 atoms): 9 to 39 s each on 4 vCPUs (AMD EPYC).", "search for a reaction's path, with the learned potential OrbMol-v2, 3 runs (23 atoms): 2,060 to 2,824 s each on 16 vCPUs (AMD EPYC).", "ωB97X-D3(BJ) saddle search and vibrations, and single points in four functionals, in PySCF (23 atoms): 10,308 s on 16 vCPUs (AMD EPYC)."]}